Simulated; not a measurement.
{"formula": "Ca5Sn2Te2", "space_group": "Cmce", "property": "Bader charges", "method": {"name": "r²SCAN+rVV10, with Bader's analysis of the density", "program": "our DFT code", "known_error": "In our tests on over 100 crystals, our DFT code's and VASP's mean charges of an element differed by 0.01 e in the median, and by about 0.3 e at most, in perchlorates, where our DFT code's match a calculation with all the electrons."}, "notes": ["A Bader charge is not an oxidation state: in a salt it's usually smaller, and in an alloy it also counts how the atoms share the space.", "Our own script averages the atoms' charges, and gives any maximum of the density on a bond between two like atoms of a non-metal or metalloid to those atoms.", "The values leave out spin–orbit coupling.", "The remaining notes are on the crystal's structure and ground state.", "Without spin–orbit coupling, a narrow gap in r²SCAN+rVV10 of a compound of Sb, Te, Hg or Tl can be too wide as well as too narrow."], "structure": {"cell": {"a": 16.113, "b": 8.214, "c": 8.233}, "sites": [["Ca", "4a", 0, 0, 0], ["Ca", "16g", 0.1347, 0.1693, 0.3333], ["Sn", "8f", 0, 0.1264, 0.6263], ["Te", "8d", 0.2057, 0, 0]], "relaxed_in": "r²SCAN+rVV10", "starting_structure": "a guess, made by putting other elements into another crystal's structure, and relaxing or resizing it with learned potentials"}, "values": {"mean_charges_e": {"Ca": 1.39, "Sn": -1.91, "Te": -1.56}, "mean_basin_volumes_Å3": {"Ca": 15.6, "Sn": 46.8, "Te": 50.5}}, "ground_state": {"method": "r²SCAN+rVV10", "program": "our DFT code", "energy_above_hull_meV_per_atom": 0, "magnetic_order": "none"}, "run_times": {"this_property": ["Our DFT code, r²SCAN+rVV10 single point with Bader charges (18 atoms, 90 k-points): 19 s on 16 vCPUs (AMD EPYC)."]}}